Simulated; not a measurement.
{"subject": "Segregation of N to the Σ5 (001) twist boundary of Ir (fcc)", "series": ["Guests at the Σ5 (001) twist boundary of Ir (fcc), in which the guest changes", "N at the grain boundaries of Ir (fcc), in which the boundary changes", "N at the Σ5 (001) twist boundary of fcc metals, in which the host changes"], "method": "Plane-wave PAW r²SCAN, at a cutoff of 570 eV, with no spin–orbit coupling, zero-point energy or entropy. The periodic cell has 140 sites and one guest for every 0.74 nm² of the boundary, 8.6 Å from its images. Its size is fixed, and its second boundary, whose atoms are held, is 13.7 Å away. The learned potential PET-MAD proposed forms at the boundary from 88 starts, and from more in a second search. r²SCAN relaxed 8 of those forms, mostly the likeliest to be lowest. The perfect crystal, in a cell of 108 sites, was searched likewise. The starts had the guest both on sites and in holes, and an atom that it replaces goes to the perfect crystal. The boundary has more symmetry than the whole cell, so some of the forms that were relaxed may be near copies. Only the lowest of any that match is listed. A guest beside a vacancy wasn't tried, and a large one may lie lower there. Relaxations ran to 0.015 eV/Å, looser than the program's default, on 5 k-points with a Gaussian smearing of 0.25 eV. Each energy is a single point on 28 k-points, at a smearing of 0.15 eV, with a search for lower electronic states, extrapolated to no smearing. In those the program solves a few k-points and interpolates to the rest, which isn't its default, and the search's trials take a coarser mesh. The other cells' meshes are about as dense. The other methods are such single points on r²SCAN's lowest structures, scaled to their own volume of Ir: PBEsol (480 eV, lengths × 0.9959) and RPBE (480 eV, lengths × 1.011). Neighbours are an element's atoms up to 1.25 times as far as its nearest. A segregation energy is a form's energy less that of the guest's lowest form in the perfect crystal, so a negative one means that the boundary binds it. Whether the guest would dissolve or precipitate isn't tested.", "known_errors": "In our tests on 14 cases in metals, twice the area moved the lowest segregation energy by 0.04 eV on average (6% of the mean size, and at most 0.20 eV), and the change in the work of separation by 0.05 eV on average (5% of the mean size, and at most 0.39 eV). Harder searches on other potentials found a form over 0.05 eV lower, in the bulk or at the boundary, in none of 40 random cases, and on the faces in 1 of 40.", "lab_check": "This sort missed its lab check, of segregation energies in metals. Differences between guests' enthalpies in one metal were off by 0.43 eV, or 139% of their measured size. The median of three of our higher-energy boundaries stood for a polycrystal. Ours is the lowest site's energy at 0 K, while a measurement is made hot, and averages over many sites.", "clean_boundary": {"method": "r²SCAN", "crystal": "fcc", "sigma": 5, "disorientation_deg": 36.87, "energy_J_m2": 1.34, "excess_volume_A": 0.26, "work_of_separation_J_m2": 4.97, "roomiest_hole_radius_A": 2.02, "roomiest_hole_radius_in_the_bulk_A": 1.92, "repeat_in_coincidence_cells": 1, "found_by": "A search of 1,067 trials on interatomic potentials, ranked by the learned PET-MAD, varied the grains' slide, the boundary's number of atoms and its repeat, at the crystal's composition. r²SCAN relaxed the lowest candidates, and this is the lowest of those that ended soundly, or the simplest that ties with it."}, "in_the_perfect_crystal": [{"form": "interstitial", "r²SCAN": {"nearest_site_of_the_clean_cell_A": 1.66, "guest_to_neighbours_A": {"Ir": [1.9, 1.9, 1.9, 1.9]}, "guest_Voronoi_volume_A3": 10.3, "largest_move_of_the_host_A": 0.24, "guest_Bader_charge_e": -0.93}}, {"form": "in place of Ir", "r²SCAN": {"site_without_the_guest": {"neighbours": "12 Ir at a mean 2.72 Å", "Voronoi_volume_A3": 14.2}, "guest_off_that_site_A": 1.07, "guest_to_neighbours_A": {"Ir": [1.96, 1.96, 1.96]}, "guest_Voronoi_volume_A3": 13.2, "largest_move_of_the_host_A": 0.06, "guest_Bader_charge_e": -0.76, "above_the_lowest_eV": 0.93}}], "at_the_boundary": [{"form": "interstitial, on the plane", "r²SCAN": {"nearest_site_of_the_clean_cell_A": 1.8, "guest_to_neighbours_A": {"Ir": [1.92, 1.92, 1.93, 1.93]}, "guest_Voronoi_volume_A3": 11.2, "largest_move_of_the_host_A": 0.16, "guest_Bader_charge_e": -0.91, "segregation_energy_eV": -1.57}}, {"form": "interstitial, on the plane", "r²SCAN": {"nearest_site_of_the_clean_cell_A": 1.6, "guest_to_neighbours_A": {"Ir": [1.89, 1.92, 1.97, 1.99]}, "guest_Voronoi_volume_A3": 10.7, "largest_move_of_the_host_A": 0.31, "guest_Bader_charge_e": -0.91, "segregation_energy_eV": -0.86}}], "lowest_form": {"segregation_energy_eV": {"r²SCAN": -1.57, "PBEsol": -1.7, "RPBE": -1.48}, "agreement": "The methods agree on the sign. In r²SCAN, PBEsol and RPBE the boundary binds the guest. They span 0.22 eV, or 13% of the largest."}, "cohesion": {"method": "The cell is parted at the weakest cut that was found for the clean boundary (others may be as weak) by 13 Å of vacuum, with a dipole correction, and relaxed. The change in the work of separation is the guest's energy on the faces less that in its lowest form at the boundary (Rice and Wang's measure), so a positive one strengthens it and a negative one embrittles it. This is ideal brittle parting, with no plasticity, and it matters only as far as the guest gathers there. r²SCAN relaxed 3 of the potential's forms on the faces.", "lab_check": "This sort passed its lab check, of the sign of a guest's effect on cohesion in metals. Most of those measurements are loose, and the size of the change is unchecked.", "with_the_guest_in_its_lowest_form_on_or_just_under_either_face": {"form": "added, 0.9 Å beyond the outermost plane of a face", "r²SCAN": {"guest_to_neighbours_A": {"Ir": [2.08, 2.08, 2.09, 2.09]}, "largest_move_of_the_host_A": 0.08, "guest_Bader_charge_e": -0.87, "change_in_work_function_eV": -0.01, "segregation_energy_eV": -3.03}, "change_in_work_of_separation_eV_per_guest": {"r²SCAN": -1.45, "PBEsol": -1.55, "RPBE": -1.43}, "at_this_coverage": {"r²SCAN": {"J_m2": -0.31, "percent_of_the_clean_work": -6.3}}, "agreement": "The methods agree on the sign. In r²SCAN, PBEsol and RPBE it lowers the work of separation of the boundary. They span 0.12 eV, or 8% of the largest."}, "with_the_guest_left_where_that_cut_finds_it": {"form": "added, 1.3 Å beyond the outermost plane of a face", "r²SCAN": {"guest_to_neighbours_A": {"Ir": [1.83, 1.83]}, "largest_move_of_the_host_A": 0.2, "guest_Bader_charge_e": -0.69, "change_in_work_function_eV": 0.07, "segregation_energy_eV": -2.96}, "change_in_work_of_separation_eV_per_guest": {"r²SCAN": -1.38, "PBEsol": -1.34, "RPBE": -1.47}, "at_this_coverage": {"r²SCAN": {"J_m2": -0.3, "percent_of_the_clean_work": -6.0}}, "agreement": "The methods agree on the sign. In r²SCAN, PBEsol and RPBE it lowers the work of this parting, which isn't the easiest. They span 0.13 eV, or 9% of the largest."}}, "structure": {"about": "The lowest form at the boundary, relaxed in r²SCAN, in Å, from the guest outwards. The boundary is normal to z.", "cell": [[6.079, 6.079, 0.0], [-6.079, 6.079, 0.0], [-1.223, -2.433, 27.438]], "atoms": "N 0.00 0.00 0.00; Ir 1.39 -0.60 1.18; Ir -0.60 1.39 -1.19; Ir -1.40 0.60 1.18; Ir 0.60 -1.39 -1.19; Ir -3.08 -0.02 -0.89; Ir 0.02 3.08 0.89; Ir -0.02 -3.08 0.89; Ir 3.09 0.02 -0.89; Ir 2.46 1.82 1.18; Ir -1.82 -2.46 -1.18; Ir 1.83 2.46 -1.18; Ir -2.47 -1.82 1.18; Ir 0.60 1.23 3.01; Ir -1.23 -0.60 -3.01; Ir 1.24 0.60 -3.01; Ir -0.61 -1.23 3.01; Ir 3.66 -1.82 1.18; Ir -1.81 3.66 -1.18; Ir 1.82 -3.66 -1.18; Ir -3.67 1.82 1.18; Ir -2.44 1.82 -3.02; Ir 1.82 -2.44 3.02; Ir -1.82 2.44 3.03; Ir 2.44 -1.82 -3.02; Ir 3.06 0.00 3.07; Ir 0.00 3.06 -3.07; Ir 0.00 -3.06 -3.07; Ir -3.06 0.00 3.07; Ir 4.85 0.60 1.18; Ir 0.60 4.85 -1.18; Ir -0.59 -4.86 -1.18; Ir -4.86 -0.60 1.18; Ir 1.80 3.65 3.01; Ir -3.64 -1.80 -3.01; Ir 3.65 1.80 -3.01; Ir -1.80 -3.65 3.01; Ir -0.60 1.20 -4.94; Ir 1.20 -0.60 4.94; Ir 0.61 -1.20 -4.94; Ir -1.20 0.60 4.95; Ir -4.85 0.60 -3.02; Ir 4.85 -0.60 -3.02; Ir -0.61 4.85 3.02; Ir 0.60 -4.86 3.02; Ir -0.01 3.04 4.94; Ir 0.00 -3.04 4.94; Ir 2.43 1.83 4.94; Ir -3.04 0.01 -4.95; Ir -1.83 -2.43 -4.94; Ir -2.44 -1.83 4.94; Ir 1.84 2.43 -4.94; Ir 3.04 -0.01 -4.95; Ir -1.82 3.64 -4.96; Ir 3.64 -1.82 4.96; Ir 1.83 -3.64 -4.96; Ir -3.64 1.82 4.96; Ir 0.61 4.88 -4.96; Ir -4.89 -0.61 4.96; Ir -1.22 -0.62 -6.87; Ir -0.61 -1.22 6.87; Ir 0.61 1.22 6.87; Ir 1.22 0.62 -6.87; Ir 5.47 1.19 -4.96; Ir -1.20 -5.47 4.97; Ir 1.82 -2.42 6.87; Ir -2.41 1.82 -6.87; Ir 2.42 -1.82 -6.87; Ir 0.00 3.04 -6.87; Ir 0.00 -3.04 -6.87; Ir -1.83 2.42 6.87; Ir 3.04 -0.01 6.88; Ir -3.04 -0.01 6.88; Ir 3.66 1.82 -6.87; Ir -1.84 -3.66 6.87; Ir -4.26 -2.43 6.86; Ir 2.42 4.25 -6.87; Ir 0.61 -4.85 6.88; Ir -4.85 0.62 -6.88; Ir -0.61 4.86 6.88; Ir 4.86 -0.62 -6.88; Ir -0.60 1.20 -8.79; Ir 0.61 -1.20 -8.79; Ir 1.22 -0.60 8.79; Ir -1.22 0.61 8.80; Ir -0.01 -3.04 8.79; Ir -0.01 3.04 8.79; Ir 2.43 1.81 8.79; Ir -3.04 0.00 -8.79; Ir -2.42 -1.83 8.79; Ir 3.04 0.00 -8.79; Ir -1.83 -2.43 -8.79; Ir 1.84 2.43 -8.79; Ir -1.83 3.65 -8.79; Ir -3.65 1.81 8.79; Ir 1.84 -3.65 -8.79; Ir 3.66 -1.83 8.79; Ir -4.86 -0.60 8.79; Ir 0.61 4.87 -8.79; Ir 5.48 1.20 -8.79; Ir -1.22 -5.47 8.80; Ir -0.61 -1.21 10.72; Ir -1.22 -0.61 -10.72; Ir 1.23 0.61 -10.72; Ir 0.59 1.21 10.73; Ir 0.00 3.04 -10.68; Ir 1.82 -2.44 10.68; Ir 0.00 -3.04 -10.68; Ir -2.43 1.81 -10.72; Ir -1.82 2.42 10.73; Ir 2.44 -1.81 -10.72; Ir -3.03 0.00 10.73; Ir 3.05 0.00 10.73; Ir 3.65 1.81 -10.73; Ir -1.82 -3.66 10.73; Ir -4.26 -2.43 10.68; Ir -4.85 0.60 -10.72; Ir 4.85 -0.61 -10.72; Ir 0.59 -4.86 10.73; Ir -0.61 4.87 10.72; Ir 2.44 4.27 -10.73; Ir 0.60 -1.23 -12.55; Ir -0.59 1.23 -12.55; Ir 1.23 -0.62 12.55; Ir -1.81 -2.45 -12.55; Ir 1.81 2.44 -12.55; Ir 2.42 1.84 12.55; Ir 0.01 -3.03 12.55; Ir -2.45 -1.84 12.55; Ir 0.01 3.05 12.55; Ir -1.22 0.61 12.85; Ir -1.81 3.63 -12.55; Ir 1.81 -3.64 -12.55; Ir 3.63 -1.84 12.55; Ir -3.66 1.84 12.55; Ir -3.04 0.00 -12.86; Ir 3.04 0.00 -12.86; Ir 0.60 4.85 -12.55; Ir -4.85 -0.63 12.55; Ir 5.49 1.23 -12.55; Ir -1.22 -5.47 12.85"}, "run_times": ["relaxations with the learned potential PET-MAD, which propose the guest's sites, 4 runs (108 to 140 atoms): 73 to 331 s each on 16 vCPUs (AMD EPYC).", "r²SCAN relaxation, 3 runs (108 to 109 atoms): 135 to 290 s each on 8 vCPUs (AMD EPYC).", "r²SCAN single point, with a search for lower electronic states, in the DFT code, 6 runs (108 to 141 atoms): 302 to 1,746 s each on 16 vCPUs (AMD EPYC, Intel Xeon).", "r²SCAN single point, with a search for lower electronic states, in the DFT code, 4 runs (109 to 141 atoms): 39 to 91 s each on one H200.", "r²SCAN single point, with a search for lower electronic states, in the DFT code, 3 runs (108 to 141 atoms): 45 to 112 s each on one H100.", "PBEsol stresses of the perfect crystal, for its lattice, in the DFT code (1 atoms): 5 s on 16 vCPUs (AMD EPYC).", "PBEsol single point, with a search for lower electronic states, in the DFT code, 3 runs (109 to 141 atoms): 26 to 41 s each on one H100.", "PBEsol single point, with a search for lower electronic states, in the DFT code, 4 runs (108 to 141 atoms): 21 to 40 s each on one H200.", "RPBE stresses of the perfect crystal, for its lattice, in the DFT code (1 atoms): 5 s on 16 vCPUs (AMD EPYC).", "RPBE single point, with a search for lower electronic states, in the DFT code, 5 runs (108 to 141 atoms): 22 to 43 s each on one H200.", "r²SCAN relaxation, 5 runs (140 to 141 atoms): 12 to 25 s each on one H200.", "r²SCAN relaxation, 7 runs (140 to 141 atoms): 403 to 495 s each on 16 vCPUs (AMD EPYC, Intel Xeon).", "r²SCAN relaxation, 4 runs (139 to 141 atoms): 14 to 20 s each on one H100.", "RPBE single point, with a search for lower electronic states, in the DFT code, 2 runs (141 atoms): 29 to 52 s each on one H100."]}